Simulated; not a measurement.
{"reaction": "RhCl3 + CH3CH2I → Rh(C2H5)Cl3I", "what": "Oxidative addition in the gas: the metal inserts into the C–I bond of CH3CH2I.", "about": "One reaction of two uncharged molecules in the gas. The first is a precursor for atomic layer or chemical vapour deposition, a fragment of one or the product of its earlier exchanges, and the other a co-reactant, etchant, by-product or radical that it may meet. Such reactions run where doses overlap, and are only analogues of those on a surface. The reaction was listed by rule, so the same pair may react faster in another way, and its molecules may never have been made. Each is taken as a monomer, though some, such as BH3 and many of Al's, dimerise. Formulas show which atoms are joined, and no multiple bonds.", "method": {"program": "PySCF 2.15.1, in Gaussian basis sets with density fitting. Elements beyond Kr have scalar-relativistic core potentials, and lighter ones no relativity.", "search": "The learned potential OrbMol-v2 searched each molecule's shapes, conformers and spins. It sought the path from random guesses with the bonds half made, and by drawing the free molecules together, and followed each saddle down on both sides. Isomers of one complex are taken to interconvert freely.", "structures": "The lowest few forms of each molecule and the lowest path's saddles were relaxed in ωB97X-D3(BJ), in def2-TZVP with def2-SVP on C and H. So were that path's intermediates, and the reactants' complex and the deepest one where the potential binds them by over 34 kJ/mol, in one whole spin. That functional also gave the harmonic vibrations (by finite differences), the dipoles, the Mayer bond orders and the Hirshfeld charges, whose free atoms are spherical, spin-restricted Hartree–Fock ones.", "energies": "Single points on those structures in def2-TZVPD, with no counterpoise correction. ωB97M-V is the main method, and each molecule has the spin that is lowest in it. Open shells are unrestricted, and so is a singlet saddle, pair's complex or molecule with a partly filled d shell, where ωB97X-D3(BJ) finds that lower. Those states were tested for stability only in that functional, from which the others start. The d⁰ molecules of Cr, Ru and Os were tested too, unless a doubt says otherwise, but are taken as open shells only where all four functionals prefer that by 8 kJ/mol or more, since exact exchange favours it. Other singlet molecules are restricted and untested. r²SCAN has no exact exchange, and usually puts barriers too low. Spin–orbit coupling is left out, but for the levels of free O, OH and halogen atoms, which are from separate first-order PBE0 runs in our DFT code.", "CCSD(T)": "On restricted Hartree–Fock orbitals with a frozen core, in def2-TZVPP, plus MP2's change on going to def2-QZVPP. It isn't extrapolated to a complete basis. Transition metals' outer s and p shells, and the d shells of Ga to Br and In to I, are correlated in these valence bases with no counterpoise correction, which overbinds their saddles and complexes (by up to 26 kJ/mol, or 39%, in a few tests in MP2).", "thermal_terms": "Ideal gases at 1 bar, of rigid rotors with unscaled harmonic vibrations, each in one conformer. The entropy of modes under about 100 cm⁻¹ is damped by Grimme's formula. All the methods share these terms.", "rates": "Transition-state theory from the free reactants over each saddle, with Eckart's tunnelling. That is in series with their meeting, as hard spheres 5 Å across, and with the products' parting, by detailed balance with such a meeting (or for a single product, with its falling apart at kT/h). They're forward rates, in the limit of high pressure, with any complex in a steady state. An error of 10 kJ/mol changes one eightfold at 300 °C. The shared entropies' error can be tenfold too, and isn't in the spread."}, "known_errors": ["Against measurements on small molecules, ωB97M-V missed three of our five marks. Its reaction enthalpies are off by 7 kJ/mol on average (8%) in 27 cases with no transition metal, which passed, and by 20 (24%) in 14 with one, which missed. Its 16 rates of abstraction are off threefold on average, which passed. Its 12 other rates are off twentyfold, and their changes between like cases by 106%, which missed. The worst are its only two of transition metals: Ti(NMe2)4 with NH3 is ten million times too slow, for no known reason, and Fe(CO)4 with H2, which changes spin, 20,000 times too fast. Its 20 activation energies are off by 7 kJ/mol (42%), which missed. In that order CCSD(T), which lacks that Ti case, is off by 6%, 16%, elevenfold, eightfold and 21%. Four more cases have no calculated rate. Nearly all the rates are of silanes and germanes, and none is of Mo, W, Ru, Rh or Ir, nor of an exchange between centres, a silylation, an addition to an oxo or a transfer of O.", "In 47 random cases with a rate, most of them small, a separate search from other random starts gave one over ten times higher in 1 (2%), by 300,000 times, and over ten times lower in 2.", "DFT refines only the potential's lowest saddle for a stage, unless that fails. "], "molecules": {"RhCl3": {"spin": "singlet", "other_spins_over_it_kJ_mol": {"triplet": {"ωB97M-V": 8.6, "PW6B95-D3(BJ)": -3.1, "PBE0-D3(BJ)": -10.5, "r²SCAN-D4": -22.6}, "quintet": {"ωB97M-V": 30.4, "PW6B95-D3(BJ)": 22.2, "PBE0-D3(BJ)": 11.1, "r²SCAN-D4": -10.9}}, "charges_e": ["Rh +0.47"], "dipole_D": 2.44, "symmetry_number": 3}, "CH3CH2I": {"spin": "singlet", "reacting_bonds": ["C–I 2.13 Å, order 1.03"], "charges_e": ["C -0.08"], "dipole_D": 1.91, "symmetry_number": 1}, "Rh(C2H5)Cl3I": {"spin": "triplet", "other_spins_over_it_kJ_mol": {"singlet": {"ωB97M-V": 23.3, "PW6B95-D3(BJ)": 23.0, "PBE0-D3(BJ)": 25.0, "r²SCAN-D4": 15.4}}, "reacting_bonds": ["Rh–C 2.05 Å, order 0.95", "Rh–I 2.62 Å, order 0.68"], "charges_e": ["Rh +0.40"], "dipole_D": 3.78, "symmetry_number": 1}}, "the_parted_bond_in_the_product": "C–I 3.39 Å, order 0.00", "reaction_enthalpy_at_298_K_kJ_mol": {"ωB97M-V": -27.3, "PW6B95-D3(BJ)": -52.5, "PBE0-D3(BJ)": -58.5, "r²SCAN-D4": -84.9, "CCSD(T)": -48.0, "range": "57.6 kJ/mol, 106% of their mean size", "signs": "agree"}, "of_which_zero_point_kJ_mol": 3.2, "reaction_entropy_at_298_K_J_mol_K": -160.9, "ωB97M-V_reaction_free_energy_at_1_bar_kJ_mol": {"100 °C": 33.1, "200 °C": 49.5, "300 °C": 65.7, "400 °C": 81.6}, "paths": [{"whole_spin": "singlet", "tries": 240, "path": "The lowest found. A lower one may exist.", "stages": [{"saddle_between": "the reactants' complex and the product, by descents in DFT", "imaginary_mode_cm-1": "192i", "enthalpy_over_the_free_reactants_at_298_K_kJ_mol": {"ωB97M-V": 41.5, "PW6B95-D3(BJ)": 15.7, "PBE0-D3(BJ)": 10.1, "r²SCAN-D4": -24.4, "CCSD(T)": 1.0, "range": "65.9 kJ/mol, 355% of their mean size", "signs": "differ"}, "of_which_zero_point_kJ_mol": -1.7, "entropy_at_298_K_J_mol_K": -182.9, "parting": ["C–I 2.67 Å, order 0.38"], "forming": ["Rh–C 2.07 Å, order 0.69", "Rh–I 2.62 Å, order 0.83"], "other_bonds_between_the_two": ["Rh–C 2.48 Å, order 0.17", "Rh–H 2.09 Å, order 0.13"], "charge_on_the_first_reactants_atoms_e": -0.21, "structure_Å": "Rh 0.00 0.00 0.00; Cl 1.13 0.75 -1.82; Cl 0.66 -2.09 -0.30; Cl -1.86 -0.14 -1.16; C 1.67 0.90 1.59; H 1.93 0.14 0.79; H 1.96 0.43 2.54; H 2.32 1.75 1.33; C 0.23 1.30 1.59; H -0.10 2.02 0.80; H -0.22 1.58 2.54; I -1.28 -0.83 2.13"}], "lowest_complexes_found": [{"what": "the reactants' complex", "enthalpy_over_the_free_reactants_at_298_K_kJ_mol": {"ωB97M-V": -85.9, "PW6B95-D3(BJ)": -87.6, "PBE0-D3(BJ)": -88.8, "r²SCAN-D4": -86.6, "range": "2.9 kJ/mol, 3% of their mean size", "signs": "agree"}, "entropy_at_298_K_J_mol_K": -163.1, "parting": ["C–I 2.14 Å, order 0.98"], "forming": ["Rh–C 3.67 Å, order 0.00", "Rh–I 2.66 Å, order 0.60"], "charge_on_the_first_reactants_atoms_e": -0.26}]}, {"whole_spin": "triplet", "tries": 192, "path": "The lowest found. A lower one may exist.", "stages": [{"saddle_between": "the reactants' complex and the product, by descents in DFT", "imaginary_mode_cm-1": "308i", "enthalpy_over_the_free_reactants_at_298_K_kJ_mol": {"ωB97M-V": 39.3, "PW6B95-D3(BJ)": 12.3, "PBE0-D3(BJ)": 6.7, "r²SCAN-D4": -27.3, "CCSD(T)": 18.8, "range": "66.6 kJ/mol, 319% of their mean size", "signs": "differ"}, "of_which_zero_point_kJ_mol": -1.4, "entropy_at_298_K_J_mol_K": -161.5, "parting": ["C–I 2.70 Å, order 0.39"], "forming": ["Rh–C 2.39 Å, order 0.50", "Rh–I 2.54 Å, order 0.86"], "charge_on_the_first_reactants_atoms_e": -0.3, "spin_on_them": 1.79, "structure_Å": "Rh 0.00 0.00 0.00; Cl 1.13 -0.18 -1.93; Cl 0.59 -2.03 0.75; Cl -1.37 1.59 -0.78; C 2.80 0.62 1.23; H 2.96 -0.17 0.49; H 2.73 0.19 2.24; H 3.69 1.29 1.22; C 1.64 1.50 0.90; H 1.55 1.84 -0.14; H 1.43 2.32 1.59; I -0.48 0.74 2.38"}]}], "rates": {"whole_spin": "triplet", "°C": [100, 200, 300, 400], "log10_rate_constant_cm3_per_molecule_and_s": {"ωB97M-V": [-20.4, -19.1, -18.2, -17.5], "PW6B95-D3(BJ)": [-16.6, -16.1, -15.7, -15.4], "PBE0-D3(BJ)": [-15.8, -15.5, -15.2, -15.0], "r²SCAN-D4": [-11.1, -11.7, -12.1, -12.4], "CCSD(T)": [-17.5, -16.8, -16.3, -15.9], "range": [9.3, 7.4, 6.1, 5.1]}, "ωB97M-V_log10_chance_per_collision": [-10.8, -9.5, -8.6, -8.0], "ωB97M-V_limited_at_300_°C_by": "a saddle", "ωB97M-V_tunnelling_factor_at_the_highest_saddle": [1.1, 1.0, 1.0, 1.0]}, "doubts": ["A single product has to lose its energy in collisions, so at a reactor's low pressure the rate can be far lower, or the product may fall apart in another way.", "Only side-on paths were sought, and none by attack on the carbon's back or by radicals.", "Some of these results are doubtful; see the notes after them."], "notes_on_the_results": {"doubts": ["RhCl3 is lower as a triplet in PW6B95-D3(BJ) (3 kJ/mol) and PBE0-D3(BJ) (10 kJ/mol) and r²SCAN-D4 (23 kJ/mol), but every method's values are for the singlet.", "RhCl3 is lower as a quintet in r²SCAN-D4 (11 kJ/mol), but every method's values are for the singlet.", "CCSD(T) is unsure for Rh(C2H5)Cl3I, whose T1 diagnostic is 0.046.", "In ωB97X-D3(BJ) Rh(C2H5)Cl3I has a singlet form at least 83 kJ/mol lower, in which a new C–Cl bond has formed and a ligand has left the Rh, so it may not last.", "The rate is the triplet path's, which the reactants in their lowest spins can reach only by a change of spin. That crossing wasn't calculated, and can make it far slower.", "The singlet path, which the reactants enter with no crossing, gives a log10 rate constant of -19.4 at 300 °C in ωB97M-V, which is what would remain if they never crossed on the way in."]}, "run_times": ["search over shapes, conformers and spins, with the learned potential OrbMol-v2, 3 runs (4 to 12 atoms): 19 to 103 s each on 4 vCPUs (AMD EPYC).", "ωB97X-D3(BJ) relaxations and vibrations, and single points in four functionals, in PySCF, 2 runs (4 to 12 atoms): 2,170 to 6,412 s each on 16 vCPUs (AMD EPYC).", "ωB97X-D3(BJ) relaxations and vibrations, and single points in four functionals, in PySCF (8 atoms): 100 s on 4 vCPUs (AMD EPYC).", "search for a reaction's path, with the learned potential OrbMol-v2, 4 runs (12 atoms): 245 to 448 s each on 16 vCPUs (AMD EPYC).", "ωB97X-D3(BJ) saddle search and vibrations, and single points in four functionals, in PySCF, 2 runs (12 atoms): 2,355 to 5,025 s each on 8 vCPUs (AMD EPYC).", "ωB97X-D3(BJ) relaxation of a complex, its vibrations, and single points in four functionals, in PySCF (12 atoms): 937 s on 8 vCPUs (AMD EPYC).", "CCSD(T) in a triple-zeta basis, and MP2 in that and a quadruple-zeta one, in PySCF, 2 runs (12 atoms): 3,742 to 20,743 s each on 32 vCPUs (AMD EPYC, Intel Xeon).", "CCSD(T) in a triple-zeta basis, and MP2 in that and a quadruple-zeta one, in PySCF, 2 runs (4 to 8 atoms): 102 to 411 s each on 8 vCPUs (AMD EPYC).", "CCSD(T) in PySCF, with no result as it passed its time limit: 24,004 s on 32 vCPUs (AMD EPYC).", "CCSD(T) in a triple-zeta basis, and MP2 in that and a quadruple-zeta one, in PySCF (12 atoms): 19,035 s on 60 vCPUs (Intel Xeon)."]}